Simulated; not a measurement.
{"formula": "RbBa(NH2)3", "space_group": "C2/c", "property": "elastic stiffness", "method": {"name": "r²SCAN, from the stresses under strains of about 1% with the atoms relaxed, at 0 K", "program": "dft", "known_error": "In our tests of r²SCAN on semiconductors and insulators without moments, the bulk modulus was typically 6% from the measured one (167 crystals), and the shear modulus 4%, mostly too high (57)."}, "notes": ["The constants are the independent ones, in Voigt's notation, with x along a and y in the plane of a and b.", "The first three moduli are a polycrystal's, as Hill's means of Reuss's and Voigt's bounds, and they give the sound speeds and the Debye temperature. The hydrostatic bulk modulus is a single crystal's, in the limit of zero pressure. The minimum conductivity is Cahill's estimate of what vibrations alone would carry in the same solid fully disordered, at high temperature, and isn't the crystal's.", "An elastically stable crystal can still have unstable vibrations.", "The remaining notes are on the crystal's structure and ground state.", "The gap in r²SCAN is typically 20 to 30% too narrow, by our tests."], "values": {"bulk_modulus_GPa": 17.9, "shear_modulus_GPa": 9.0, "young_modulus_GPa": 23.0, "poisson_ratio": 0.28, "elastically_stable": true, "elastic_constants_GPa": {"C11": 19.2, "C12": 13.1, "C13": 9.8, "C22": 31.8, "C23": 15.4, "C33": 47.6, "C44": 7.0, "C55": 11.8, "C66": 9.6, "C15": -2.6, "C25": -1.2, "C35": -2.1, "C46": -2.0}, "density_g_per_cm3": 2.99, "hydrostatic_bulk_modulus_GPa": 16.2, "bulk_modulus_bounds_GPa": [16.2, 19.5], "shear_modulus_bounds_GPa": [8.2, 9.7], "universal_anisotropy_index": 1.1, "bulk_over_shear_modulus": 1.99, "young_moduli_along_x_y_z_GPa": [13.2, 21.0, 39.2], "linear_compressibilities_along_x_y_z_per_TPa": [42.0, 9.9, 9.68], "longitudinal_sound_speed_km_per_s": 3.16, "transverse_sound_speed_km_per_s": 1.73, "mean_sound_speed_km_per_s": 1.93, "debye_temperature_K": 240, "minimum_lattice_thermal_conductivity_W_per_m_K": 0.64}, "structure": {"cell": {"a": 6.7, "b": 12.8, "c": 7.596, "beta": 112.42}, "sites": [["Rb", "4e", 0, 0.2864, 0.25], ["Ba", "4a", 0, 0, 0], ["N", "4e", 0, 0.8393, 0.25], ["N", "8f", 0.2157, 0.4064, 0.6408], ["H", "8f", 0.0828, 0.2113, 0.8574], ["H", "8f", 0.1088, 0.4673, 0.6136], ["H", "8f", 0.1327, 0.349, 0.6776]], "relaxed_in": "r²SCAN", "starting_structure": "a guess, made by putting other elements into another crystal's structure, and relaxing or resizing it with learned potentials"}, "ground_state": {"method": "r²SCAN", "program": "dft", "energy_above_hull_meV_per_atom": 2, "magnetic_order": "none"}, "run_times": {"this_property": ["r²SCAN relaxation in a fixed cell for the elastic constants, 9 runs (22 atoms, 80 k-points): from 10 s (1 step) to 74 s (7 steps) on 16 vCPUs, summing to 3.8 min."]}}